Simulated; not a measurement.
{"material": "R-3m LaCuO₂(01-12) on Pm-3m SrTiO₃(100)", "family": "junctions of semiconductors and insulators", "design": {"substrate": "SrTiO3", "film": "LaCuO2", "fit": 1}, "method": "One abrupt interface between two stoichiometric slabs in vacuum, at 0 K, with the film strained to the substrate. Indices are on the axes of each space group's standard setting. Each crystal was relaxed beforehand in r²SCAN+rVV10 in VASP. The learned potential PET-MAD ranked its faces and endings, and with D3 chose the arrangement, and but for magnetic metals and some other magnets set the film's thinning and inner displacements and each slab's far face, which DFT holds as they are. r²SCAN+rVV10 in our DFT code (PAW, 480 eV, dipole correction) relaxed up to 6 Å on each side of the interface, and the same atoms of each slab alone, for up to three pairs of endings. The values are those of the pair with the highest work of separation less the cost of its two cuts, which is the potential's less what the bare slabs gain in DFT. Band edges are those of the unstrained bulk crystals in HSE06, plus any spin–orbit shift from r²SCAN in VASP, lined up by the atoms' potentials in each slab's middle, and followed to the interface along any field there.", "check_against_measurements": {"summary": "The valence offsets were compared with published measurements on 103 pairs, whatever face was measured, and the conduction offsets on 40, many of them derived from measured gaps. They were 0.91 and 0.93 eV off (root mean square). Half of the valence offsets were within 0.38 eV, but 19 missed by over 1 eV, and the worst by 3.9 eV. Sorted afterwards, those with a face that is said to be made neutral by a partly filled plane, or with a warning of a field, did no better than predicting no change, and those with a gap of over 6 eV were about 1.2 eV off. The work and the dipole are unchecked. About a fifth of the library was added after this comparison: most of its magnets, ordered alloys and semimetals, every crystal of over 24 atoms, and those with Pr, Nd or a noble gas.", "properties": {"valence offset": {"bar": "missed, with a mean error in a change of 0.92 eV, against a bar of 0.35 and 1.76 for predicting no change", "least_change_taken_as_resolved": "0.95 eV"}, "conduction offset": {"bar": "missed, with a mean error in a change of 0.70 eV, against a bar of 0.35 and 1.42 for predicting no change", "least_change_taken_as_resolved": "0.95 eV"}}}, "known_limit": "Our DFT code often warns that a k-mesh, which is shifted off Γ, lacks the crystal's symmetry. For 107 bulk crystals with that warning, the HSE06 gaps were within 0.1 eV of VASP's. Its effect on the slabs is untested.", "warnings": ["Nothing tests how far the two crystals would react in time, or whether this interface could be grown. Other faces, endings or oxygen contents can give very different values."], "caution": "Some of these results are doubtful; see the notes after them.", "substrate": {"formula": "SrTiO3", "space_group": "Pm-3m", "lattice_lengths_A": [3.902, 3.902, 3.902], "face": "(100)", "cells_in_the_ending": 1, "outer_planes_before_relaxing": "TiO₂, SrO at 2.0 Å", "on_the_relaxed_bare_face": "each element's outermost atom lies at a depth of 0.0 Å for O, 0.1 Å for Ti and 1.8 Å for Sr", "hse06_gap_eV": 3.34, "r2scan_rvv10_gap_without_spin_orbit_coupling_eV": 2.27, "spin_orbit_coupling_included": true, "bare_ionisation_energy_eV": 7.15, "bare_electron_affinity_eV": 3.82}, "film": {"formula": "LaCuO2", "space_group": "R-3m", "lattice_lengths_A": [3.832, 3.832, 16.906], "face": "(01-12)", "cells_in_the_ending": 1, "outer_planes_before_relaxing": "O, LaCu at 0.7 Å, O at 1.3 Å", "on_the_relaxed_bare_face": "each element's outermost atom lies at a depth of 0.0 Å for O, 0.6 Å for La and 0.7 Å for Cu", "note": "The lattice lengths are the unstrained crystal's, and the bare levels the strained film's.", "hse06_gap_eV": 3.82, "r2scan_rvv10_gap_without_spin_orbit_coupling_eV": 2.72, "spin_orbit_coupling_included": true, "bare_ionisation_energy_eV": 5.43, "bare_electron_affinity_eV": 1.61}, "fit": "2 cells of LaCuO₂(01-12) on 3 of SrTiO₃(100), with [2-1-10] along [010], in 45.7 Å² and 123 atoms; the film is strained by +1.8% and −3.3% in the plane and +1.2% along its normal", "values": {"valence_offset_eV": 0.71, "conduction_offset_eV": 1.19, "work_of_separation_J_per_m2": 1.74, "shortest_distance_across_A": 1.9, "interface_dipole_eV": -1.02, "alignment": "staggered (type II), with the lower conduction edge in SrTiO₃ and the higher valence edge in LaCuO₂"}, "standard_errors": {}, "definitions": {"valence_offset_eV": "The film's valence edge less the substrate's.", "conduction_offset_eV": "The film's conduction edge less the substrate's.", "work_of_separation_J_per_m2": "The energy to part the interface into two relaxed slabs, with the film still strained.", "shortest_distance_across_A": "The shortest distance between an atom of the substrate and one of the film.", "interface_dipole_eV": "How far joining raises the film's levels against the substrate's, from where a common vacuum level puts them."}, "search": ["the learned potential PET-MAD, with D3's dispersion, relaxed 32 placings of 2 pairs of endings, and has a work of separation of 1.71 J/m² for this one", "SrTiO₃ ends, before relaxing and in one cell of its face, in TiO₂, SrO at 2.0 Å", "LaCuO₂ ends, before relaxing and in one cell of its face, in O, LaCu at 0.7 Å, O at 1.3 Å"], "other_endings": ["in the same DFT with SrTiO₃ ending in SrO, TiO₂ at 2.0 Å, which ranks 0.66 J/m² behind: valence offset +0.36 eV, conduction offset +0.84 eV, dipole +1.18 eV and work of separation 1.08 J/m², with a bare ionisation energy of 4.60 eV for SrTiO₃ and O–Sr nearest across (its joined cell's furthest atom, of Cu, moved 0.54 Å)"], "bonding": "shortest distance across 1.90 Å (O–Ti, the film's atom first); contacts within 1.17 times their covalent radii and 0.7 Å of both atoms' shortest: O–Ti 4.4 per nm² at 1.90 Å, La–O 15.3 per nm² at 2.51–2.84 Å, Cu–Ti 2.2 per nm² at 3.02 Å", "structure": {"cell_A": [[3.902, 0.0, 0.0], [0.0, 11.706, 0.0], [0.0, 0.0, 50.4]], "symbols": "Sr O Ti O O Sr O Ti O O Sr O Ti O O Sr O Ti O O Sr O Ti O O Sr O Ti O O Sr O Ti O O Sr O Ti O O Sr O Ti O O Sr O Ti O O Sr O Ti O O Sr O Ti O O Sr O Ti O O Sr O Ti O O Sr O Ti O O O La Cu O O La Cu O O La Cu O O La Cu O O La Cu O O La Cu O O La Cu O O La Cu O O La Cu O O La Cu O O La Cu O O La Cu O", "substrate_atoms": 75, "positions_from_the_learned_potential_A": [[0.0, 0.0, 7.49], [1.95, 1.95, 7.28], [1.95, 1.95, 9.18], [3.9, 1.95, 9.23], [1.95, 11.7, 9.23], [0.0, 0.0, 11.24], [1.95, 1.95, 11.19], [1.95, 1.95, 13.13], [0.0, 1.95, 13.13], [1.95, 0.0, 13.13], [0.0, 0.0, 15.08], [1.95, 1.95, 15.08], [1.95, 1.95, 17.03], [0.0, 1.95, 17.03], [1.95, 0.0, 17.03], [0.0, 0.0, 18.98], [1.95, 1.95, 18.98], [1.94, 1.91, 20.87], [0.01, 1.96, 20.91], [1.96, 11.7, 20.92], [3.9, 11.58, 22.91], [1.95, 1.86, 22.83], [1.94, 1.96, 24.64], [0.01, 2.0, 24.93], [1.96, 0.14, 24.79], [0.0, 3.9, 7.49], [1.95, 5.85, 7.28], [1.95, 5.85, 9.18], [3.9, 5.85, 9.23], [1.95, 3.9, 9.23], [0.0, 3.9, 11.24], [1.95, 5.85, 11.19], [1.95, 5.85, 13.13], [0.0, 5.85, 13.13], [1.95, 3.9, 13.13], [0.0, 3.9, 15.08], [1.95, 5.85, 15.08], [1.95, 5.85, 17.03], [0.0, 5.85, 17.03], [1.95, 3.9, 17.03], [0.0, 3.9, 18.98], [1.95, 5.85, 18.98], [1.94, 5.87, 20.92], [0.01, 5.85, 20.92], [1.96, 3.91, 20.97], [3.9, 3.91, 22.75], [1.96, 6.05, 22.85], [1.95, 5.64, 24.77], [0.0, 5.9, 24.75], [1.95, 3.89, 24.37], [0.0, 7.81, 7.49], [1.95, 9.75, 7.28], [1.95, 9.76, 9.18], [3.9, 9.75, 9.23], [1.95, 7.8, 9.23], [0.0, 7.8, 11.24], [1.95, 9.75, 11.19], [1.95, 9.76, 13.13], [0.0, 9.76, 13.13], [1.95, 7.8, 13.13], [0.0, 7.8, 15.08], [1.95, 9.76, 15.08], [1.95, 9.76, 17.03], [0.0, 9.76, 17.03], [1.95, 7.8, 17.03], [0.0, 7.8, 18.98], [1.95, 9.76, 18.98], [1.94, 9.72, 20.94], [0.01, 9.77, 20.98], [1.96, 7.83, 20.87], [3.9, 7.8, 22.96], [1.96, 9.69, 22.98], [1.94, 9.67, 25.0], [0.01, 9.88, 24.93], [1.96, 7.83, 25.21], [0.0, 6.86, 43.12], [1.95, 5.72, 42.56], [3.9, 8.5, 42.45], [3.9, 10.19, 41.87], [1.95, 5.83, 40.23], [3.9, 10.38, 39.5], [1.95, 7.48, 39.51], [1.95, 9.11, 38.79], [3.9, 10.54, 37.07], [1.95, 9.27, 36.38], [3.9, 6.34, 36.38], [3.9, 7.99, 35.69], [1.95, 9.37, 33.95], [3.9, 8.09, 33.25], [1.95, 11.02, 33.25], [1.95, 6.82, 32.56], [3.9, 8.2, 30.85], [1.94, 6.62, 30.29], [0.0, 9.8, 29.98], [0.0, 11.5, 29.27], [1.95, 7.49, 28.23], [0.0, 0.22, 26.77], [1.96, 9.28, 28.11], [1.96, 10.5, 26.81], [0.0, 1.0, 43.12], [1.95, 11.58, 42.56], [3.9, 2.65, 42.45], [3.9, 4.33, 41.87], [1.95, 11.68, 40.23], [3.9, 4.53, 39.5], [1.95, 1.62, 39.51], [1.95, 3.26, 38.79], [3.9, 4.69, 37.07], [1.95, 3.41, 36.38], [3.9, 0.49, 36.38], [3.9, 2.14, 35.69], [1.95, 3.52, 33.95], [3.9, 2.24, 33.25], [1.95, 5.17, 33.25], [1.95, 0.96, 32.56], [0.0, 2.36, 30.77], [1.95, 1.08, 30.02], [0.0, 3.93, 29.91], [3.9, 5.6, 29.26], [1.95, 1.67, 27.52], [3.9, 6.75, 27.1], [1.96, 3.49, 27.28], [1.95, 5.26, 26.66]], "relaxed_positions_A": [[0.0, 0.0, 7.49], [1.95, 1.95, 7.28], [1.95, 1.95, 9.18], [3.9, 1.95, 9.23], [1.95, 11.7, 9.23], [0.0, 0.0, 11.24], [1.95, 1.95, 11.19], [1.95, 1.95, 13.13], [0.0, 1.95, 13.13], [1.95, 0.0, 13.13], [0.0, 0.0, 15.08], [1.95, 1.95, 15.08], [1.95, 1.95, 17.03], [0.0, 1.95, 17.03], [1.95, 0.0, 17.03], [0.0, 0.0, 18.98], [1.95, 1.95, 18.98], [1.94, 1.91, 20.89], [0.0, 1.95, 20.92], [1.95, 11.69, 20.92], [3.9, 11.58, 22.9], [1.95, 1.84, 22.86], [1.95, 1.96, 24.68], [0.0, 1.96, 24.95], [1.95, 0.11, 24.83], [0.0, 3.9, 7.49], [1.95, 5.85, 7.28], [1.95, 5.85, 9.18], [3.9, 5.85, 9.23], [1.95, 3.9, 9.23], [0.0, 3.9, 11.24], [1.95, 5.85, 11.19], [1.95, 5.85, 13.13], [0.0, 5.85, 13.13], [1.95, 3.9, 13.13], [0.0, 3.9, 15.08], [1.95, 5.85, 15.08], [1.95, 5.85, 17.03], [0.0, 5.85, 17.03], [1.95, 3.9, 17.03], [0.0, 3.9, 18.98], [1.95, 5.85, 18.98], [1.95, 5.87, 20.94], [0.0, 5.85, 20.92], [1.95, 3.9, 20.97], [3.9, 3.92, 22.77], [1.95, 6.01, 22.85], [1.95, 5.64, 24.82], [0.0, 5.9, 24.76], [1.95, 3.87, 24.4], [0.0, 7.81, 7.49], [1.95, 9.75, 7.28], [1.95, 9.76, 9.18], [3.9, 9.75, 9.23], [1.95, 7.8, 9.23], [0.0, 7.8, 11.24], [1.95, 9.75, 11.19], [1.95, 9.76, 13.13], [0.0, 9.76, 13.13], [1.95, 7.8, 13.13], [0.0, 7.8, 15.08], [1.95, 9.76, 15.08], [1.95, 9.76, 17.03], [0.0, 9.76, 17.03], [1.95, 7.8, 17.03], [0.0, 7.8, 18.98], [1.95, 9.76, 18.98], [1.95, 9.72, 20.97], [0.0, 9.76, 20.97], [1.95, 7.82, 20.87], [3.9, 7.79, 22.96], [1.95, 9.69, 22.95], [1.95, 9.65, 25.03], [0.0, 9.85, 24.92], [1.95, 7.8, 25.17], [0.0, 6.89, 43.07], [1.95, 5.75, 42.52], [3.9, 8.53, 42.41], [3.9, 10.22, 41.82], [1.95, 5.86, 40.18], [3.9, 10.41, 39.46], [1.95, 7.51, 39.47], [1.95, 9.14, 38.75], [3.9, 10.57, 37.03], [1.95, 9.29, 36.34], [3.9, 6.37, 36.34], [3.9, 8.02, 35.64], [1.95, 9.4, 33.9], [3.9, 8.12, 33.21], [1.95, 11.05, 33.21], [1.95, 6.85, 32.52], [3.9, 8.31, 30.83], [1.95, 6.79, 30.19], [-0.0, 9.92, 30.03], [0.0, 11.56, 29.24], [1.95, 7.77, 28.14], [0.0, 0.14, 26.72], [1.95, 9.61, 28.57], [1.95, 10.33, 26.8], [0.0, 1.03, 43.07], [1.95, 11.61, 42.52], [3.9, 2.68, 42.41], [3.9, 4.36, 41.82], [1.95, 11.71, 40.18], [3.9, 4.56, 39.46], [1.95, 1.65, 39.47], [1.95, 3.29, 38.75], [3.9, 4.72, 37.03], [1.95, 3.44, 36.34], [3.9, 0.52, 36.34], [3.9, 2.17, 35.64], [1.95, 3.55, 33.9], [3.9, 2.27, 33.21], [1.95, 5.2, 33.21], [1.95, 0.99, 32.52], [-0.0, 2.48, 30.68], [1.95, 1.23, 29.95], [-0.0, 4.07, 29.83], [3.9, 5.75, 29.2], [1.95, 1.69, 27.46], [3.9, 6.94, 27.05], [1.95, 3.53, 27.26], [1.95, 5.33, 26.69]], "largest_force_eV_per_A": 0.057}, "notes_on_the_results": {"warnings": ["The joined cell has rearranged, moving an atom of Cu in LaCuO₂ by 1.8 Å, and another search could end elsewhere."]}, "run_times": ["structure search with the learned potential PET-MAD and D3 (123 atoms): 444 s on 16 vCPUs (AMD EPYC).", "r²SCAN+rVV10 potentials and edges of a bulk crystal in our DFT code, 2 runs (4 to 5 atoms): 4 to 9 s each on 16 vCPUs (AMD EPYC, Intel Xeon).", "HSE06 band edges of a bulk crystal in our DFT code, 2 runs (4 to 5 atoms): 5 to 7 s each on 16 vCPUs (AMD EPYC, Intel Xeon).", "r²SCAN+rVV10 relaxation of a slab in our DFT code, 5 runs (48 to 123 atoms): 37 to 704 s each on 16 vCPUs (AMD EPYC).", "r²SCAN+rVV10 single point of a slab in our DFT code, 5 runs (48 to 123 atoms): 25 to 265 s each on 16 vCPUs (AMD EPYC, Intel Xeon)."]}